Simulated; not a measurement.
{"formula": "LiCm5S8", "space_group": "I-4", "property": "magnetic ground state among collinear orders", "method": {"name": "r²SCAN", "program": "dft", "known_error": "On compounds of Ce, Yb and the actinides in our tests, it told rightly whether a magnet has a net moment or is an antiferromagnet in 29 of 41, and gave moments to 30 of 43 that have no magnetic order."}, "notes": ["The moments are spins alone, and a site's is that within a sphere whose radius is about 0.4 of its atom's shortest bond.", "A label such as Cm1 counts that element's sites, in the structure's order.", "The values with spin–orbit coupling rest on a further run, with no atom moved and the spins started along c. All the others leave it out.", "Nearly all the compounds of Cm from which the hull is built are copies of like elements' compounds, so a missing competing phase is likelier than usual.", "The gap in r²SCAN is typically 20 to 30% too narrow, by our tests.", "With spin–orbit coupling a gap in r²SCAN is usually too narrow, so it needn't be nearer the real one than the gap without."], "caution": "Some of these results are doubtful; see the notes after them.", "structure": {"cell": {"a": 8.429, "c": 8.514}, "sites": [["Li", "2a", 0, 0, 0], ["Cm", "2c", 0, 0.5, 0.25], ["Cm", "8g", 0.1314, 0.253, 0.6294], ["S", "8g", 0.0695, 0.3171, 0.9504], ["S", "8g", 0.0734, 0.1829, 0.3145]], "relaxed_in": "r²SCAN", "starting_structure": "a guess, made by putting other elements into another crystal's structure, with its cell estimated from like compounds, by learned potentials and a fit to DFT's volumes"}, "values": {"magnetic_order": "ferrimagnetic", "kind_of_order_is_decided_in_this_method": false, "net_moment_μB_per_formula_unit": 7.0, "magnetisation_T": 0.27, "site_moments_μB": {"Cm1": 6.7, "Cm2": [6.69, -6.69]}, "with_spin_orbit": {"sizes_of_spin_moments_μB": {"Cm": 6.52}, "net_spin_moment_μB_per_formula_unit": 6.83}, "without_it_on_the_same_k_points": {"sizes_of_spin_moments_μB": {"Cm": 6.69}, "net_spin_moment_μB_per_formula_unit": 7.0}, "list_of_orders": [{"order": "the ground state's order (spins opposed in half of the Cm1–Cm2 pairs at 3.91 Å, half at 4.00 Å, all of the Cm2–Cm2 pairs at 5.71 Å, all at 5.73 Å and half of the Cm1–Cm2 pairs at 5.79 Å)", "energy_meV_per_magnetic_atom": -14.7}, {"order": "spins opposed in half of the Cm1–Cm2 pairs at 3.91 Å, all at 4.00 Å, half of the Cm2–Cm2 pairs at 5.71 Å, half at 5.73 Å and none of the Cm1–Cm2 pairs at 5.79 Å", "energy_meV_per_magnetic_atom": -13.7}, {"order": "spins opposed in all of the Cm1–Cm2 pairs at 3.91 Å, half at 4.00 Å, none of the Cm2–Cm2 pairs at 5.71 Å, half at 5.73 Å and half of the Cm1–Cm2 pairs at 5.79 Å", "energy_meV_per_magnetic_atom": -13.0}, {"order": "parallel spins", "energy_meV_per_magnetic_atom": 0}]}, "ground_state": {"method": "r²SCAN", "program": "dft", "energy_above_hull_meV_per_atom": 15}, "notes_on_the_results": {"notes": ["By their coarse meshes of k-points, the list's energies can be several meV off.", "The magnetic order is undecided, since most of the net moment is that of Cm spins, alone or in chains or layers, on which the other spins' couplings largely cancel, and no order was obtained that differs only in that these alternate. The values are for the one that ends lowest. Spins are opposed in half of the Cm1–Cm2 pairs at 3.91 Å and in all of the Cm2–Cm2 pairs at 3.92 Å. The pairs that S bridges at over 140° are Cm–S–Cm at 5.71 Å (158°) and 5.73 Å (163°), all opposed; and Cm–S–Cm at 5.79 Å (160°) and 5.82 Å (163°), half opposed.", "This is the lowest state found from 12 collinear starts. The list's distances and energies, per Cm, are from rougher runs with fewer k-points, on the structure relaxed from parallel spins. With the full k-points, and relaxed only where that promised a gain, this state lies 14.7 meV per Cm below parallel spins. Relaxing this order promised next to no gain, so its structure is the one to which the parallel start relaxed. In rougher runs, whose k-points may differ, another magnetic order lies only 1.7 meV per Cm above the one that is given, and has a gap in r²SCAN that is about 0.3 eV wider. The list leaves out further states, from −12.3 up."]}}